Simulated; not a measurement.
{"material": "R-3 Y₆WO₁₂(01-12) on P2₁/c Ba₃P₁₄(010)", "family": "junctions of semiconductors and insulators", "design": {"substrate": "Ba3P14", "film": "Y6WO12", "fit": 1}, "method": "One abrupt interface between two stoichiometric slabs in vacuum, at 0 K, with the film strained to the substrate. Indices are on the axes of each space group's standard setting. Each crystal was relaxed beforehand in r²SCAN+rVV10 in VASP. The learned potential PET-MAD ranked its faces and endings, and with D3 chose the arrangement, and but for magnetic metals and some other magnets set the film's thinning and inner displacements and each slab's far face, which DFT holds as they are. r²SCAN+rVV10 in our DFT code (PAW, 480 eV, dipole correction) relaxed up to 6 Å on each side of the interface, and the same atoms of each slab alone, for up to three pairs of endings. The values are those of the pair with the highest work of separation less the cost of its two cuts, which is the potential's less what the bare slabs gain in DFT. Band edges are those of the unstrained bulk crystals in HSE06, plus any spin–orbit shift from r²SCAN in VASP, lined up by the atoms' potentials in each slab's middle, and followed to the interface along any field there.", "check_against_measurements": {"summary": "The valence offsets were compared with published measurements on 103 pairs, whatever face was measured, and the conduction offsets on 40, many of them derived from measured gaps. They were 0.91 and 0.93 eV off (root mean square). Half of the valence offsets were within 0.38 eV, but 19 missed by over 1 eV, and the worst by 3.9 eV. Sorted afterwards, those with a face that is said to be made neutral by a partly filled plane, or with a warning of a field, did no better than predicting no change, and those with a gap of over 6 eV were about 1.2 eV off. The work and the dipole are unchecked. About a fifth of the library was added after this comparison: most of its magnets, ordered alloys and semimetals, every crystal of over 24 atoms, and those with Pr, Nd or a noble gas.", "properties": {"valence offset": {"bar": "missed, with a mean error in a change of 0.92 eV, against a bar of 0.35 and 1.76 for predicting no change", "least_change_taken_as_resolved": "0.95 eV"}, "conduction offset": {"bar": "missed, with a mean error in a change of 0.70 eV, against a bar of 0.35 and 1.42 for predicting no change", "least_change_taken_as_resolved": "0.95 eV"}}}, "warnings": ["Only those faces of Ba₃P₁₄ that have small cells were tried, so it may have one of lower energy.", "Nothing tests how far the two crystals would react in time, or whether this interface could be grown. Other faces, endings or oxygen contents can give very different values."], "caution": "Some of these results are doubtful; see the notes after them.", "substrate": {"formula": "Ba3P14", "space_group": "P2_1/c", "lattice_lengths_A": [6.536, 12.994, 11.892], "face": "(010)", "cells_in_the_ending": 1, "outer_planes_before_relaxing": "P, P at 0.8 Å, P at 1.2 Å, BaP at 1.6 Å (the cut goes through a plane of P₂, and leaves it partly filled, with P)", "on_the_relaxed_bare_face": "each element's outermost atom lies at a depth of 0.0 Å for P and 2.0 Å for Ba", "hse06_gap_eV": 2.43, "r2scan_rvv10_gap_without_spin_orbit_coupling_eV": 1.98, "spin_orbit_coupling_included": true, "bare_ionisation_energy_eV": 5.97, "bare_electron_affinity_eV": 3.53}, "film": {"formula": "Y6WO12", "space_group": "R-3", "lattice_lengths_A": [9.737, 9.737, 9.293], "face": "(01-12)", "cells_in_the_ending": 1, "outer_planes_before_relaxing": "O, Y at 0.6 Å, O at 1.0 Å, YO₂ at 1.5 Å (the cut goes through a plane of YO₂, and leaves it partly filled, with O)", "on_the_relaxed_bare_face": "each element's outermost atom lies at a depth of 0.0 Å for O, 0.8 Å for Y and 2.3 Å for W", "note": "The lattice lengths are the unstrained crystal's, and the bare levels the strained film's.", "hse06_gap_eV": 4.42, "r2scan_rvv10_gap_without_spin_orbit_coupling_eV": 3.46, "spin_orbit_coupling_included": true, "bare_ionisation_energy_eV": 7.26, "bare_electron_affinity_eV": 2.85}, "fit": "1 cell of Y₆WO₁₂(01-12) on 1 of Ba₃P₁₄(010), with [01-1-1] along [100], in 65.3 Å² and 146 atoms; the film is strained by +2.7% and +1.7% in the plane and −1.4% along its normal", "values": {"valence_offset_eV": -2.42, "conduction_offset_eV": -0.44, "work_of_separation_J_per_m2": 1.01, "shortest_distance_across_A": 2.51, "interface_dipole_eV": -1.12, "alignment": "staggered (type II), with the lower conduction edge in Y₆WO₁₂ and the higher valence edge in Ba₃P₁₄"}, "standard_errors": {}, "definitions": {"valence_offset_eV": "The film's valence edge less the substrate's.", "conduction_offset_eV": "The film's conduction edge less the substrate's.", "work_of_separation_J_per_m2": "The energy to part the interface into two relaxed slabs, with the film still strained.", "shortest_distance_across_A": "The shortest distance between an atom of the substrate and one of the film.", "interface_dipole_eV": "How far joining raises the film's levels against the substrate's, from where a common vacuum level puts them."}, "search": ["the learned potential PET-MAD, with D3's dispersion, relaxed 32 placings of 2 pairs of endings, and has a work of separation of 1.10 J/m² for this one", "Ba₃P₁₄ ends, before relaxing and in one cell of its face, in P, P at 0.8 Å, P at 1.2 Å, BaP at 1.6 Å (the cut goes through a plane of P₂, and leaves it partly filled, with P)", "Y₆WO₁₂ ends, before relaxing and in one cell of its face, in O, Y at 0.6 Å, O at 1.0 Å, YO₂ at 1.5 Å (the cut goes through a plane of YO₂, and leaves it partly filled, with O)"], "other_endings": ["in the same DFT with Y₆WO₁₂ ending in Y, O₂ at 0.7 Å, YO₂ at 1.2 Å, YO₂ at 2.0 Å, which ranks 0.15 J/m² behind: valence offset −1.63 eV, conduction offset +0.35 eV, dipole −2.29 eV and work of separation 1.08 J/m², with a bare ionisation energy of 5.31 eV for Y₆WO₁₂ and O–Ba nearest across (its joined cell's furthest atom, of Ba, moved 1.81 Å; less sure, for a rearranged joined cell)"], "bonding": "shortest distance across 2.51 Å (O–Ba, the film's atom first); contacts within 1.17 times their covalent radii and 0.7 Å of both atoms' shortest: O–Ba 4.6 per nm² at 2.51–2.96 Å, Y–P 4.6 per nm² at 2.91–3.18 Å", "structure": {"cell_A": [[6.536, 0.0, 0.0], [-0.079, 9.985, 0.0], [0.0, 0.0, 53.76]], "symbols": "P P P Ba P P P P Ba P P P P Ba P P P P P P Ba P P P P Ba P P P P Ba P P P P P P Ba P P P P Ba P P P P Ba P P P O Y O O Y O Y O O W O O Y O Y O O O Y Y O O O Y O Y O O W O O Y O Y O O O Y Y O O O Y O Y O O W O O Y O Y O O O Y Y O O O Y O Y O O W O O Y O Y O O O Y Y O O O Y O Y O O W O O Y O Y O O Y O", "substrate_atoms": 51, "positions_from_the_learned_potential_A": [[4.26, 3.5, 6.53], [5.75, 2.15, 7.42], [4.53, 0.36, 7.76], [4.97, 5.82, 8.54], [2.75, 3.34, 8.02], [2.94, 1.27, 8.86], [5.94, 3.01, 9.46], [3.86, 2.96, 10.03], [6.53, 0.03, 10.27], [2.52, 6.88, 10.31], [0.5, 6.82, 11.02], [3.57, 8.58, 11.31], [3.82, 6.45, 12.11], [1.34, 3.73, 12.19], [2.1, 9.51, 12.59], [0.88, 7.73, 13.0], [5.73, 1.39, 13.13], [2.42, 6.39, 13.76], [4.19, 2.74, 13.9], [5.41, 4.51, 14.3], [4.56, 8.75, 14.74], [0.59, 1.47, 14.77], [0.32, 3.59, 15.59], [3.83, 1.83, 15.87], [5.85, 1.87, 16.59], [3.23, 4.99, 16.7], [0.61, 8.12, 16.8], [2.63, 8.15, 17.52], [6.14, 6.4, 17.8], [5.87, 8.51, 18.62], [1.9, 1.24, 18.66], [1.05, 5.47, 19.09], [2.27, 7.25, 19.49], [4.04, 3.6, 19.63], [0.73, 8.59, 20.26], [5.58, 2.25, 20.4], [4.32, 0.49, 20.82], [5.18, 6.16, 21.31], [2.63, 3.57, 21.25], [2.83, 1.47, 22.03], [5.92, 3.08, 22.43], [3.87, 3.14, 23.09], [-0.01, 9.8, 23.13], [2.83, 7.96, 22.97], [1.17, 6.74, 23.57], [3.13, 9.54, 24.63], [4.36, 7.68, 24.59], [1.44, 3.64, 25.48], [1.51, 9.18, 26.04], [1.29, 7.01, 25.73], [3.38, 6.44, 26.01], [2.25, 0.76, 47.23], [2.41, 2.67, 46.42], [4.66, 3.09, 46.29], [5.31, 0.37, 45.71], [3.05, 9.63, 45.74], [2.27, 4.75, 45.79], [4.16, 5.53, 45.06], [0.57, 2.54, 45.03], [6.26, 6.37, 44.9], [5.28, 2.08, 44.88], [3.93, 7.8, 44.86], [3.29, 1.6, 44.61], [6.04, 8.47, 44.46], [1.57, 9.15, 44.11], [0.93, 4.79, 44.02], [4.99, 3.71, 43.78], [5.77, 1.05, 43.28], [2.88, 5.78, 43.28], [1.58, 1.24, 43.03], [3.02, 7.9, 42.71], [1.82, 3.35, 42.46], [5.42, 8.17, 42.35], [6.35, 5.5, 41.91], [3.78, 4.35, 41.85], [2.99, 9.95, 41.81], [5.1, 0.61, 41.15], [1.39, 7.59, 41.03], [0.71, 1.26, 40.94], [6.06, 7.05, 40.85], [4.96, 2.86, 40.77], [4.2, 6.5, 40.67], [0.57, 3.5, 40.56], [2.58, 4.14, 39.92], [1.81, 9.73, 39.86], [5.81, 8.67, 39.81], [0.12, 5.99, 39.34], [3.84, 0.79, 39.26], [2.54, 6.2, 39.04], [4.07, 2.91, 38.66], [2.78, 8.31, 38.44], [6.49, 3.11, 38.35], [0.82, 0.45, 37.89], [4.73, 9.36, 37.83], [4.03, 4.97, 37.78], [6.05, 5.6, 37.14], [2.41, 2.6, 37.02], [1.65, 6.25, 36.93], [0.55, 2.06, 36.84], [5.91, 7.85, 36.75], [5.23, 1.51, 36.66], [1.51, 8.5, 36.54], [3.53, 9.13, 35.91], [2.84, 4.74, 35.85], [0.3, 3.67, 35.79], [1.14, 1.0, 35.33], [4.78, 5.79, 35.24], [3.56, 1.21, 35.03], [5.02, 7.9, 34.65], [3.81, 3.32, 34.43], [0.9, 8.1, 34.34], [1.76, 5.44, 33.88], [5.75, 4.37, 33.82], [4.98, 9.96, 33.76], [0.54, 0.61, 33.13], [3.36, 7.59, 33.01], [2.68, 1.26, 32.92], [1.5, 7.05, 32.83], [0.4, 2.86, 32.74], [6.17, 6.5, 32.65], [2.54, 3.5, 32.53], [4.56, 4.13, 31.88], [3.78, 9.72, 31.83], [1.26, 8.64, 31.78], [2.13, 5.89, 31.4], [5.8, 0.75, 31.2], [4.5, 6.21, 31.06], [6.0, 2.88, 30.65], [4.67, 8.3, 30.38], [1.84, 3.15, 30.34], [2.68, 0.44, 29.65], [0.04, 9.29, 29.65], [5.95, 4.91, 29.57], [1.49, 5.57, 29.3], [4.3, 2.56, 29.04], [3.61, 6.19, 29.05], [2.32, 2.08, 28.81], [1.28, 7.69, 28.93], [0.5, 1.63, 28.63], [3.38, 8.31, 28.48], [5.2, 9.4, 27.91], [4.53, 4.57, 27.91], [2.28, 3.94, 27.92], [2.86, 1.6, 27.1], [5.13, 1.43, 27.27], [5.69, 3.36, 26.47]], "relaxed_positions_A": [[4.26, 3.5, 6.53], [5.75, 2.15, 7.42], [4.53, 0.36, 7.76], [4.97, 5.82, 8.54], [2.75, 3.34, 8.02], [2.94, 1.27, 8.86], [5.94, 3.01, 9.46], [3.86, 2.96, 10.03], [6.53, 0.03, 10.27], [2.52, 6.88, 10.31], [0.5, 6.82, 11.02], [3.57, 8.58, 11.31], [3.82, 6.45, 12.11], [1.34, 3.73, 12.19], [2.1, 9.51, 12.59], [0.88, 7.73, 13.0], [5.73, 1.39, 13.13], [2.42, 6.39, 13.76], [4.19, 2.74, 13.9], [5.41, 4.51, 14.3], [4.56, 8.75, 14.74], [0.59, 1.47, 14.77], [0.32, 3.59, 15.59], [3.83, 1.83, 15.87], [5.85, 1.87, 16.59], [3.23, 4.99, 16.7], [0.61, 8.12, 16.8], [2.63, 8.15, 17.52], [6.14, 6.4, 17.8], [5.87, 8.51, 18.62], [1.9, 1.24, 18.66], [1.05, 5.47, 19.09], [2.27, 7.25, 19.49], [4.04, 3.6, 19.63], [0.73, 8.59, 20.26], [5.58, 2.25, 20.4], [4.33, 0.5, 20.84], [5.18, 6.15, 21.28], [2.64, 3.59, 21.26], [2.85, 1.49, 22.07], [5.94, 3.09, 22.43], [3.89, 3.17, 23.1], [0.01, 9.81, 23.11], [2.89, 7.97, 22.98], [1.22, 6.74, 23.53], [3.15, 9.51, 24.67], [4.4, 7.65, 24.63], [1.43, 3.58, 25.47], [1.53, 9.16, 26.06], [1.3, 7.0, 25.7], [3.37, 6.38, 25.99], [2.23, 0.74, 47.25], [2.4, 2.66, 46.44], [4.65, 3.08, 46.31], [5.3, 0.35, 45.73], [3.03, 9.61, 45.76], [2.26, 4.73, 45.8], [4.15, 5.51, 45.08], [0.56, 2.52, 45.05], [6.25, 6.35, 44.91], [5.27, 2.06, 44.89], [3.92, 7.78, 44.88], [3.27, 1.58, 44.63], [6.02, 8.46, 44.47], [1.56, 9.13, 44.13], [0.91, 4.77, 44.04], [4.98, 3.69, 43.8], [5.76, 1.03, 43.29], [2.86, 5.76, 43.3], [1.57, 1.22, 43.05], [3.01, 7.88, 42.73], [1.8, 3.34, 42.48], [5.41, 8.15, 42.37], [6.34, 5.48, 41.93], [3.76, 4.33, 41.86], [2.97, 9.93, 41.83], [5.09, 0.59, 41.17], [1.38, 7.57, 41.05], [0.7, 1.24, 40.96], [6.05, 7.03, 40.87], [4.95, 2.84, 40.78], [4.19, 6.48, 40.69], [0.55, 3.49, 40.57], [2.57, 4.12, 39.94], [1.8, 9.72, 39.88], [5.8, 8.65, 39.82], [0.11, 5.97, 39.36], [3.82, 0.77, 39.27], [2.52, 6.18, 39.06], [4.06, 2.89, 38.68], [2.77, 8.29, 38.46], [6.48, 3.09, 38.37], [0.8, 0.43, 37.91], [4.71, 9.34, 37.85], [4.02, 4.95, 37.79], [6.04, 5.58, 37.16], [2.4, 2.58, 37.04], [1.64, 6.23, 36.95], [0.54, 2.04, 36.86], [5.9, 7.83, 36.77], [5.22, 1.49, 36.68], [1.5, 8.48, 36.56], [3.51, 9.11, 35.93], [2.83, 4.72, 35.87], [0.28, 3.65, 35.81], [1.13, 0.98, 35.35], [4.77, 5.77, 35.26], [3.55, 1.19, 35.04], [5.01, 7.88, 34.67], [3.79, 3.3, 34.45], [0.89, 8.08, 34.35], [1.75, 5.42, 33.9], [5.74, 4.35, 33.84], [4.97, 9.95, 33.78], [0.52, 0.59, 33.14], [3.35, 7.57, 33.02], [2.67, 1.24, 32.94], [1.48, 7.03, 32.85], [0.38, 2.84, 32.76], [6.16, 6.48, 32.67], [2.52, 3.49, 32.55], [4.55, 4.11, 31.91], [3.77, 9.7, 31.84], [1.24, 8.62, 31.8], [2.11, 5.88, 31.42], [5.79, 0.74, 31.23], [4.49, 6.18, 31.08], [6.0, 2.86, 30.66], [4.67, 8.28, 30.41], [1.83, 3.15, 30.36], [2.68, 0.43, 29.7], [0.04, 9.29, 29.67], [5.93, 4.9, 29.61], [1.47, 5.55, 29.32], [4.3, 2.54, 29.06], [3.6, 6.16, 29.08], [2.31, 2.07, 28.83], [1.29, 7.67, 28.99], [0.5, 1.61, 28.66], [3.37, 8.28, 28.51], [5.18, 9.39, 27.96], [4.52, 4.54, 27.93], [2.27, 3.91, 27.94], [2.85, 1.58, 27.13], [5.11, 1.39, 27.26], [5.71, 3.33, 26.53]], "largest_force_eV_per_A": 0.071}, "notes_on_the_results": {"warnings": ["Ba₃P₁₄'s bare levels, and so the dipole, are those of its partly filled plane, and may be far from a real surface's. So may the line-up, where the crystals hardly bond.", "Y₆WO₁₂'s bare levels, and so the dipole, are those of its partly filled plane, and may be far from a real surface's. So may the line-up, where the crystals hardly bond.", "The joined cell has rearranged, moving an atom of P in Ba₃P₁₄ by 1.4 Å, and another search could end elsewhere."]}, "run_times": ["structure search with the learned potential PET-MAD and D3 (146 atoms): 505 s on 16 vCPUs (AMD EPYC).", "r²SCAN+rVV10 potentials and edges of a bulk crystal in our DFT code, 2 runs (19 to 34 atoms): 6 to 13 s each on 16 vCPUs (AMD EPYC, Intel Xeon).", "HSE06 band edges of a bulk crystal in our DFT code, 2 runs (19 to 34 atoms): 8 to 10 s each on 60 vCPUs (AMD EPYC).", "r²SCAN+rVV10 relaxation of a slab in our DFT code, 5 runs (51 to 146 atoms): 59 to 980 s each on 16 vCPUs (AMD EPYC, Intel Xeon).", "r²SCAN+rVV10 single point of a slab in our DFT code, 5 runs (51 to 146 atoms): 37 to 195 s each on 16 vCPUs (Intel Xeon)."]}